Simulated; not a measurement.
{"formula": "ZnMnAl4Se8", "space_group": "C2", "property": "magnetic ground state among collinear orders", "method": {"name": "r²SCAN", "program": "dft", "known_error": "On insulators without a U in our tests, it told rightly whether a magnet has a net moment or is an antiferromagnet in 124 of 135, missed measured ordered moments by 0.4 μB on average, and gave an order to 9 of 22 that really have none. Its competing phases and elements may have used one too. Put on one zero, their energies agreed within 0.13 meV per atom in nine of ten, but about one magnetic run in fifty ended in another state."}, "notes": ["The moments are spins alone, and a site's is that within a sphere whose radius is about 0.4 of its atom's shortest bond."], "caution": "Some of these results are doubtful; see the notes after them.", "structure": {"cell": {"a": 7.966, "b": 10.873, "c": 7.969, "beta": 89.98}, "sites": [["Zn", "2a", 0, 0, 0], ["Mn", "2b", 0, 0.5009, 0.5], ["Al", "2a", 0, 0.5012, 0], ["Al", "2b", 0, 0.9996, 0.5], ["Al", "4c", 0.2494, 0.7504, 0.247], ["Se", "4c", 0.0031, 0.1305, 0.2554], ["Se", "4c", 0.0057, 0.6341, 0.7608], ["Se", "4c", 0.2402, 0.8665, 0.5027], ["Se", "4c", 0.2437, 0.3704, 0.0057]], "relaxed_in": "r²SCAN", "starting_structure": "a guess, made by putting other elements into another crystal's structure, and relaxing or resizing it with learned potentials"}, "values": {"magnetic_order": "antiferromagnetic", "kind_of_order_is_decided_in_this_method": true, "net_moment_μB_per_formula_unit": 0.0, "site_moments_μB": {"Mn": [4.3, -4.3]}, "list_of_orders": [{"order": "the ground state's order (spins opposed in half of the Mn–Mn pairs at 6.74 Å and all at 7.97 Å)", "energy_meV_per_magnetic_atom": -3.8}, {"order": "spins opposed in all of the Mn–Mn pairs at 6.74 Å and all at 7.97 Å", "energy_meV_per_magnetic_atom": -2.3}, {"order": "spins opposed in none of the Mn–Mn pairs at 6.74 Å and all at 7.97 Å", "energy_meV_per_magnetic_atom": -2.2}, {"order": "spins opposed in half of the Mn–Mn pairs at 6.74 Å and none at 7.97 Å", "energy_meV_per_magnetic_atom": -2.1}, {"order": "parallel spins", "energy_meV_per_magnetic_atom": 0}]}, "ground_state": {"method": "r²SCAN", "program": "dft", "energy_above_hull_meV_per_atom": 1}, "notes_on_the_results": {"notes": ["By their coarse meshes of k-points, the list's energies can be several meV off.", "Spins are opposed in half of the Mn–Mn pairs at 6.74 Å and in all at 7.97 Å. The spins form alternating (111) layers, 5.0 Å apart. With its spins parallel, the net moment is 5.00 μB per formula unit, which counts the spin outside the spheres too.", "This is the lowest state found from six collinear starts. The list's distances and energies, per Mn, are from rougher runs with fewer k-points, on the structure relaxed from parallel spins. With the full k-points, and relaxed only where that promised a gain, this state lies 3.7 meV per Mn below parallel spins. Relaxing this order promised next to no gain, so its structure is the one to which the parallel start relaxed. The list leaves out further states, from −0.8 up.", "Without a U, the gap in r²SCAN of a compound with moments on an open d shell can be several times too narrow."]}}